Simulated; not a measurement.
{"property": "nucleation of a metal on a surface: a small cluster, flat against heaped", "metal": "Mg", "atoms": 6, "substrate": "monolayer 1T-PtSe₂", "series": ["Mg clusters on monolayer 1T-PtSe₂, by the number of atoms", "Clusters of 6 atoms on monolayer 1T-PtSe₂, by the metal", "Clusters of 6 Mg atoms, by the substrate"], "slab": "It's one free-standing layer. Its cell has 48 atoms.", "method": "Plane-wave PAW DFT, with a dipole correction, a 2×2 k-mesh and 0.03 eV of Gaussian smearing, from which the energies are extrapolated to none. r²SCAN+rVV10 (cutoff 570 eV) chose the structures. PBEsol (420 eV) and rev-vdW-DF2 (420 eV) relaxed those again wherever they give a value, with no wider search. Each of these has its own lattice constant. HSE06+D3(BJ) (420 eV) gives single points on r²SCAN+rVV10's structures. In the DFT code each final energy had a search for lower electronic states with collinear spins, which doesn't try every magnetic order. There is no spin–orbit, zero-point or thermal term, and no vibrations were calculated. The free atom is in each method's lowest state, which needn't be the real atom's.", "search": "The learned potentials PET-MAD-S v1.6.0 and PET-OMat-S v1.0.0 (with D3) and a third one relaxed 510 random, grown and altered starts, and any that split or came within 4.3 Å of its periodic image was dropped. r²SCAN+rVV10 at 450 eV on a 1×1 k-mesh shifted off Γ began to relax 22 of their low structures, and went on with 9, of which 4 had the full settings. A potential also chose some of the relaxations' steps, but every structure here ends on DFT's own forces (at most 0.06 eV/Å, or 0.08 in the other relaxed methods).", "definitions": "A cluster is heaped if an atom sits on top of others, or stands over 1.2 Å above one and clearly further from the slab, so an upright one counts. Any other is called flat, and can be tilted, puckered or even three-dimensional. Either may be a saddle. One under which a bond of the slab has parted counts apart, as reacted. Reactions, alloying and defects weren't searched for. But for their difference, the energies are of the lower of flat and heaped, and a positive binding is a gain.", "known_errors": "This method missed our own marks against measurements. In r²SCAN+rVV10, dimers' binding on metals had a median error of 47% (0.09 eV; always guessing the measured median gives 34%), too strong in 6 of 14, with the right sign in 10 of 11 changes over 0.1 eV. Lone atoms' binding, nearly all on metals, had a median error of 26% (0.53 eV; always guessing the measured median gives 15%), too strong in 21 of 26, with the right sign in 48 of 62 changes over 0.1 eV. Whether the flat cluster of six is the lower gave the observed wetting in 50 of 59 pairs, and wrongly said 'wets' in 9 and 'does not wet' in 0, while guessing that metals alone are wetted gets 50. No nitride, silica or passivated face was among these. A search of twice the effort from another seed, on 25 random pairs of this sort, ended over 0.1 eV lower for 8 of 129 structures and as much higher for 1 (by at most 1.2 eV, or 11% of that one's binding against free atoms). It found 6 forms that the first hadn't, and missed 3. With a denser mesh (and a metal one layer thicker) or a wider sheet, the binding per atom of 12 clusters of four against free atoms moved by at most 0.09 eV (2%). Heaped less flat moved by at most 0.11 eV (10% of its mean size), but for one case whose new search missed the lowest heap, by 2.0 eV.", "doubts": ["Some of these results are doubtful; see the notes after them."], "note": "Its flat form's atoms differ in height by 1.6 Å, so that form isn't a level layer.", "energies_eV": {"heaped less flat, for the whole cluster (positive if flat is lower)": {"r²SCAN+rVV10": -0.31, "PBEsol": -0.27, "rev-vdW-DF2": -0.2, "HSE06+D3(BJ)": -0.17}, "binding per atom, against lone adatoms": {"r²SCAN+rVV10": 0.27, "PBEsol": 0.21, "rev-vdW-DF2": 0.14, "HSE06+D3(BJ)": 0.37}, "binding of the last atom, against a lone adatom": {"r²SCAN+rVV10": 0.41, "PBEsol": 0.34, "rev-vdW-DF2": 0.29}, "energy per atom over the bulk metal": {"r²SCAN+rVV10": 0.55, "PBEsol": 0.55, "rev-vdW-DF2": 0.42}, "binding per atom, against free atoms": {"r²SCAN+rVV10": 1.26, "PBEsol": 1.17, "rev-vdW-DF2": 0.95, "HSE06+D3(BJ)": 1.27}, "binding against two clusters, of 4 and 2 atoms": {"r²SCAN+rVV10": 0.78, "PBEsol": 0.7, "rev-vdW-DF2": 0.51, "HSE06+D3(BJ)": 0.92}, "binding against two clusters, of 3 and 3 atoms": {"r²SCAN+rVV10": 1.05, "PBEsol": 0.67, "rev-vdW-DF2": 0.56}}, "agreement_on_the_sign": {"heaped less flat, for the whole cluster (positive if flat is lower)": "all 4 methods agree", "binding per atom, against lone adatoms": "all 4 methods agree"}, "reacted_over_the_lowest_intact_in_r²SCAN+rVV10_eV": -8.07, "structures_in_r²SCAN+rVV10": {"surface_cell_ang": [[14.74, 0.0], [7.37, 12.76]], "flat": {"shape": "three-dimensional", "raised_atoms": 0, "distances_between_neighbours_ang": [2.82, 2.85, 2.89, 3.0, 3.12, 3.37, 3.57], "each_atom's_nearest_in_the_slab_ang": ["Se 2.58, Se 2.59", "Se 2.54, Se 2.67, Pt 2.73, Se 2.73", "Se 2.92", "Se 2.62, Se 2.70, Se 2.77", "Se 2.79", "Se 2.65, Se 2.65"], "heights_over_the_clean_slab's_highest_atom_but_H_ang": [2.11, 1.32, 2.9, 1.75, 2.65, 1.76], "largest_move_of_a_slab_atom_but_H_ang": 0.73, "atoms'_Hirshfeld_moments_muB": [0.0, 0.0, 0.0, 0.0, 0.0, 0.0], "moment_of_the_cell_muB": 0.0, "work_function_eV": 3.65, "binding_within_the_cluster_lifted_off_and_frozen_eV": 1.38, "binding_of_that_frozen_cluster_to_the_slab_eV": 5.88, "distance_to_its_periodic_image_ang": 8.5, "atoms_from_its_middle_ang": ["Mg -3.70 1.00 0.03", "Mg -1.09 -1.92 -0.76", "Mg -1.00 1.06 0.82", "Mg 1.09 2.87 -0.34", "Mg 1.39 -0.56 0.57", "Mg 3.32 -2.46 -0.32"], "nearest_slab_atoms_ang": ["Se -3.29 -0.95 -1.61", "Se -4.75 2.12 -2.05", "Se 2.82 2.05 -2.12", "Se 2.87 -4.34 -2.13", "Se 4.70 -1.16 -2.18", "Se 1.06 -1.15 -2.14", "Se -0.90 2.01 -1.94", "Pt -0.81 -2.22 -3.46", "Se -0.86 -4.30 -2.08", "Se 0.97 5.14 -1.93", "Pt 2.88 -2.25 -3.55"]}, "heaped": {"shape": "three-dimensional", "raised_atoms": 2, "distances_between_neighbours_ang": [2.82, 2.86, 2.91, 3.12, 3.13, 3.13, 3.13, 3.87, 3.87], "each_atom's_nearest_in_the_slab_ang": ["Se 2.63, Se 2.66, Se 2.69", "Se 3.01", "Se 2.64, Se 2.66, Se 2.69", "Se 2.60, Se 2.60, Se 2.66, Pt 2.82", "Se 3.90", "Se 2.59, Se 2.67, Se 2.67, Pt 2.91"], "heights_over_the_clean_slab's_highest_atom_but_H_ang": [1.86, 3.49, 1.85, 1.4, 3.71, 1.56], "largest_move_of_a_slab_atom_but_H_ang": 0.61, "atoms'_Hirshfeld_moments_muB": [0.0, 0.0, 0.0, 0.0, 0.0, 0.0], "moment_of_the_cell_muB": 0.5, "work_function_eV": 3.69, "binding_within_the_cluster_lifted_off_and_frozen_eV": 1.79, "binding_of_that_frozen_cluster_to_the_slab_eV": 5.79, "distance_to_its_periodic_image_ang": 9.6, "atoms_from_its_middle_ang": ["Mg -1.01 1.90 -0.45", "Mg -1.29 -0.75 1.18", "Mg 1.15 -1.82 -0.46", "Mg -2.93 -1.69 -0.91", "Mg 1.22 0.70 1.40", "Mg 2.85 1.65 -0.75"], "nearest_slab_atoms_ang": ["Se 4.60 2.66 -2.37", "Se -2.93 -3.83 -2.40", "Se -4.78 -0.62 -2.40", "Se 0.85 2.80 -2.09", "Se 2.85 -0.66 -2.11", "Se -0.75 -0.43 -1.76", "Se -2.85 2.66 -2.21", "Se 0.88 -3.80 -2.21", "Pt -2.94 -1.70 -3.73", "Pt 2.72 1.57 -3.66", "Pt 0.88 -1.61 -3.50", "Pt -0.95 1.57 -3.50"]}, "reacted": {"shape": "three-dimensional", "distances_between_neighbours_ang": [2.99, 3.11, 3.12, 3.18, 3.18, 3.29, 3.73], "each_atom's_nearest_in_the_slab_ang": ["Se 2.48, Se 2.51, Se 2.55", "Se 2.50, Se 2.53, Se 2.67, Pt 2.69, Pt 2.78, Pt 2.82", "Se 2.57, Se 2.59, Pt 2.62, Se 2.76, Pt 2.91", "Se 2.41, Se 2.54, Se 2.59, Pt 2.72", "Pt 2.59, Se 2.66, Pt 2.76, Se 2.79", "Se 2.51, Se 2.58, Pt 2.60, Pt 2.70"], "heights_over_the_clean_slab's_highest_atom_but_H_ang": [2.65, -1.75, 1.28, 1.46, 0.19, 1.14], "slab_bonds_parted": {"Pt–Se": 10}, "largest_move_of_a_slab_atom_but_H_ang": 3.34, "bader_charge_e": 9.78, "atoms'_Hirshfeld_moments_muB": [0.0, 0.0, 0.0, 0.0, 0.0, 0.0], "moment_of_the_cell_muB": 0.0, "highest_filled_and_lowest_empty_level_on_the_mesh_from_the_vacuum_eV": [-4.57, -4.29], "distance_to_its_periodic_image_ang": 9.2, "atoms_from_its_middle_ang": ["Mg 0.26 0.09 1.82", "Mg 2.03 0.91 -2.58", "Mg -0.07 2.85 0.45", "Mg -1.12 -3.17 0.63", "Mg 1.29 -1.65 -0.64", "Mg -2.39 0.98 0.31"], "nearest_slab_atoms_ang": ["Se 0.76 -2.34 1.88", "Se 3.08 -0.97 -3.85", "Se -1.39 1.88 2.43", "Se 1.01 2.77 -3.94", "Se -0.86 -5.14 -0.94", "Se 1.91 0.97 0.09", "Se -4.59 1.40 -0.97", "Se -2.76 -1.83 -0.86", "Se 1.19 4.53 -1.07", "Pt 2.92 -2.86 -2.26", "Pt -0.29 0.85 -1.21", "Pt -2.65 0.29 -2.29", "Pt -0.75 -2.87 -2.04", "Pt 2.98 3.52 -2.55", "Pt 4.79 0.32 -2.53", "Pt -0.75 3.47 -2.31", "Se -0.59 -0.74 -3.23", "Se -2.60 4.49 -0.90", "Se 4.78 2.45 -3.80"]}}, "states_in_HSE06+D3(BJ)": {"flat": {"moment_of_the_cell_muB": 0.5, "work_function_eV": 3.57}, "heaped": {"moment_of_the_cell_muB": 0.5, "work_function_eV": 3.61}, "clean slab": {"band_edges_from_the_vacuum_on_a_3x3_mesh_through_Gamma_eV": [-6.08, -4.12]}, "D3's_part_of_heaped_less_flat_which_can_jump_with_coordination_eV": 0.1}, "lone_adatom": {"binding_against_the_free_atom_eV": {"r²SCAN+rVV10": 0.99, "PBEsol": 0.96, "rev-vdW-DF2": 0.81, "HSE06+D3(BJ)": 0.91}, "in_r²SCAN+rVV10": {"each_atom's_nearest_in_the_slab_ang": ["Se 2.60, Se 2.60, Se 2.60"], "heights_over_the_clean_slab's_highest_atom_but_H_ang": [1.56], "largest_move_of_a_slab_atom_but_H_ang": 0.15, "bader_charge_e": 1.26, "atoms'_Hirshfeld_moments_muB": [0.0], "moment_of_the_cell_muB": 0.0, "highest_filled_and_lowest_empty_level_on_the_mesh_from_the_vacuum_eV": [-4.33, -3.99]}}, "free_atom's_unpaired_electrons": {"r²SCAN+rVV10": 0.0, "PBEsol": 0.0, "rev-vdW-DF2": 0.0, "HSE06+D3(BJ)": 0.0}, "bulk_metal_cohesive_energy_eV": {"r²SCAN+rVV10": 1.82, "PBEsol": 1.72, "rev-vdW-DF2": 1.37}, "clean_slab_in_r²SCAN+rVV10": {"band_edges_from_the_vacuum_on_a_3x3_mesh_through_Gamma_eV": [-5.95, -4.36]}, "other_runs": "Those of the lone adatom, the clean slab and the other references are in this pair's record of two atoms, and each smaller cluster's in its own.", "notes_on_the_results": {"doubts": ["With 6 Mg a learned potential gave a lower structure that came too near its periodic image, such as an endless chain, so a larger cell may hold a lower and longer shape.", "With 3, 4, 5 and 6 Mg a reacted structure lies lower in r²SCAN+rVV10, so the intact ones that the energies use are only metastable."]}, "run_times": ["relaxations with a learned potential, and not DFT, 5 runs (54 atoms): 1 to 28 s each on one shared H100.", "search for a cluster's structures on the learned potential PET-MAD-S v1.6.0 (54 atoms): 257 s on 8 vCPUs (Intel Xeon).", "search for a cluster's structures on the learned potential PET-OMat-S v1.0.0 (54 atoms): 218 s on 8 vCPUs (Intel Xeon).", "r²SCAN+rVV10 points of a first look at a cluster, in the DFT code, 12 runs (54 atoms): 12 to 14 s each on one H100.", "r²SCAN+rVV10 points of a first look at a cluster (first steps chosen on PET-MAD-S v1.6.0, corrected to them), in the DFT code, 4 runs (54 atoms): 20 to 24 s each on one H100.", "r²SCAN+rVV10 points of a first look at a cluster (first steps chosen on PET-OMat-S v1.0.0, corrected to them), in the DFT code, 6 runs (54 atoms): 19 to 21 s each on one H100.", "r²SCAN+rVV10 points that relax a cluster (first steps chosen on PET-OMat-S v1.0.0, corrected to them), in the DFT code, 4 runs (54 atoms): 18 to 47 s each on one H100.", "r²SCAN+rVV10 points that relax a cluster, in the DFT code, 4 runs (54 atoms): 14 to 54 s each on one H100.", "r²SCAN+rVV10 points that relax a cluster (first steps chosen on PET-MAD-S v1.6.0, corrected to them), in the DFT code (54 atoms): 19 s on one H100.", "r²SCAN+rVV10 points that relax a cluster, with the search for lower states (first steps chosen on PET-OMat-S v1.0.0, corrected to them), in the DFT code, 3 runs (54 atoms): 47 to 69 s each on one H100.", "r²SCAN+rVV10 points that relax a cluster, with the search for lower states, in the DFT code (54 atoms): 43 s on one H100.", "PBEsol points that relax a cluster, with the search for lower states, in the DFT code (54 atoms): 19 s on one H100.", "rev-vdW-DF2 points that relax a cluster, with the search for lower states, in the DFT code (54 atoms): 22 s on one H100.", "HSE06+D3(BJ) single point of a cluster on its slab, with the search for lower states, in the DFT code, 2 runs (54 atoms): 61 to 178 s each on one H100.", "r²SCAN+rVV10 single points of a cluster lifted off its slab, with the search for lower states, in the DFT code, 2 runs (6 atoms): 14 to 16 s each on one H100.", "PBEsol points that relax a cluster, with the search for lower states (first steps chosen on PET-OMat-S v1.0.0, corrected to them), in the DFT code (54 atoms): 28 s on one H100.", "rev-vdW-DF2 points that relax a cluster, with the search for lower states (first steps chosen on PET-OMat-S v1.0.0, corrected to them), in the DFT code (54 atoms): 33 s on one H100."]}